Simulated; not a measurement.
{"property": "binding of a point defect to a dislocation", "host": "Ta", "host_structure": "bcc", "dislocation": "1/2⟨111⟩ screw dislocation", "burgers_vector": "1/2⟨111⟩, 2.84 Å long", "line": "⟨111⟩", "defect": "interstitial C", "series": ["Interstitials at the 1/2⟨111⟩ screw dislocation in Ta, by defect", "Interstitial C at the dislocations of Ta, by dislocation", "Interstitial C at the 1/2⟨111⟩ screw dislocation in bcc elements, by host"], "definition": "The defect's energy in the perfect crystal less that at its best place found at the core, each over the same cell without it, so that a positive value means attraction. The defect is defined by the atoms added and removed, and may take any shape.", "cell": "A periodic cell of 405 atoms, 8.5 Å long along the line, has two straight dislocations of opposite sign. Each lies 20 Å from the nearest other, and the cell was strained to cancel its mean normal stresses across the line, which leaves shear stresses of up to 0.2 GPa. One dislocation takes the defect.", "method": "Plane-wave PAW DFT in our DFT code, at 0 K, with no vibrations or spin–orbit coupling. Every run has a cutoff of 330 eV (the middle of its fade, and below the program's default for many elements), with our DFT code's larger frozen core for Ta, and Gaussian smearing of 0.25 eV. PBEsol relaxed the structures, at its own lattice. The values in r²SCAN and RPBE are single points on those, scaled to each one's own volume. Each supercell's energy follows our DFT code's search for lower electronic states, magnetic ones included. The reference is a perfect supercell of 216 atoms with the same length along the line. Forces are under 0.02 eV/Å, with the atoms over 11 Å across the line from the defect held, on a 1×1×2 k-mesh that is shifted by a quarter step. Half-shifted meshes of 2×2×7 and 3×3×7 in the two cells, run from the same moments with no new search, change PBEsol's binding by -0.02 eV, which is added to each method's value. They also decide between places within 0.08 eV.", "search": "At the core the learned potential PET-MAD made 79 relaxations, from unlike hollows and other places and from random leaps. DFT relaxed 2 structures: the lowest of those. The perfect crystal was searched likewise, with 1 in DFT.", "known_errors": "This kind of calculation narrowly missed its check against measurements. r²SCAN gave 9 of 13 bindings within a factor of 1.5 (median error 18%), while H in Al, N in Fe, O in Ta and Ag in Al were 36 to 70% too weak. Differences between like cases had 13 of 16 signs right, but a median error of 53%, where 50% was allowed. That covers only the hosts Al, Fe, Ni, Cu, Ag, Ta and W. In a test with embedded-atom potentials, this cell bound a vacancy 1% more strongly in W and 7% more strongly in Fe than a cell over twice as wide. In 5 DFT repeats, a line at least half as long again changed the binding by 0.015 eV (3%) on average. In 11 random cases, a search twice as wide and from another seed changed none by over 0.03 eV (3%). On nine bindings in Al, Cu, Mo and W, eight of them in smaller cells, r²SCAN in VASP differed by 0.012 eV (2%) on average, and by at most 0.035 eV (9%). On 27 in Al, Nb and Ta it differed by 0.029 eV (4%) on average, and most for Fe, whose moments differed too: by 0.12 eV (14%) in Ta, and by 0.23 eV in Nb, where our DFT code found no binding. In 58 tests of r²SCAN, PBEsol and RPBE on small cells, these settings gave forces within 0.5% of those at 600 eV with the default cores.", "binding_energy_eV": {"PBEsol": 0.42, "r²SCAN": 0.41, "RPBE": 0.42}, "agreement": "All find attraction. They span 0.01 eV, or 2% of their mean size.", "by_place": {"about": "PBEsol's binding at each unlike place that it relaxed, on the relaxations' mesh, plus the finer meshes' change of the best place's binding. So the other rows can be 0.1 eV off.", "columns": ["x from the core's middle (Å)", "y", "the clean site's volume (% over the crystal's)", "nearest atoms", "binding (eV)"], "rows": [[-0.2, 3.7, 1.2, "6 Ta at 2.08–2.23 Å", 0.42], [0.5, -2.1, 1.4, "6 Ta at 2.09–2.26 Å", 0.19]]}, "structures_in_PBEsol": {"about": "Of the main states. Atoms are given in Å from the guest, with z along the line, and at the core y normal to {110}. The crystal's nearest neighbours are 2.84 Å apart. An interstitial's clean site is the six nearest atoms of the clean cell. A Löwdin charge depends on its basis, and suits only a comparison of the two places.", "clean_core": {"atoms_unlike_the_crystal's_by_common_neighbour_analysis_in_2.84_ang_of_line": {"other": 3}}, "at_the_core": {"ang_from_the_core's_middle": 3.7, "clean_site's_Voronoi_volume_percent_over_the_crystal's": 1.2, "nearest_atoms": "6 Ta at 2.08–2.23 Å", "host_atoms_that_moved_over_0.3_bonds": 0, "Lowdin_charge_e": -0.66, "moment_added_to_the_cell_muB": 0.0, "atoms": ["C 0.00 0.00 0.00", "Ta -1.59 -0.02 1.34", "Ta 1.59 -0.02 -1.34", "Ta 1.36 0.01 1.66", "Ta -1.36 0.01 -1.66", "Ta 0.00 2.22 0.00", "Ta 0.00 -2.23 0.00", "Ta 2.77 -2.31 0.41", "Ta -2.77 -2.31 -0.42", "Ta -2.73 2.33 -0.70", "Ta 2.73 2.33 0.70", "Ta -0.03 -2.32 2.86", "Ta 0.01 2.33 -2.85", "Ta 0.03 -2.32 -2.86", "Ta -0.01 2.33 2.86", "Ta -4.14 0.01 0.39", "Ta 4.14 0.01 -0.40", "Ta 2.75 2.37 -2.16", "Ta -2.75 2.37 2.16"]}, "in_the_perfect_crystal": {"nearest_atoms": "6 Ta at 2.04–2.21 Å", "host_atoms_that_moved_over_0.3_bonds": 0, "Lowdin_charge_e": -0.65, "moment_added_to_the_cell_muB": 0.0, "atoms": ["C 0.00 0.00 0.00", "Ta -1.66 0.00 1.19", "Ta 1.66 0.01 -1.19", "Ta 1.29 0.00 1.79", "Ta -1.29 0.00 -1.79", "Ta 0.00 -2.21 0.00", "Ta 0.00 2.21 0.00", "Ta 0.02 -2.32 -2.85", "Ta -0.02 -2.32 2.85", "Ta -0.02 2.32 2.85", "Ta 0.02 2.32 -2.85", "Ta -2.71 -2.32 -0.91", "Ta 2.71 -2.33 0.91", "Ta -2.71 2.33 -0.91", "Ta 2.71 2.33 0.91", "Ta 4.12 0.00 -0.01", "Ta -4.12 0.00 0.01", "Ta 2.74 -2.38 -1.95", "Ta -2.74 2.38 1.95", "Ta -1.37 0.00 3.90", "Ta 1.37 0.00 -3.90", "Ta -2.75 -2.39 1.96", "Ta 2.75 2.39 -1.96"]}}, "run_times": ["PBEsol relaxation of the host alone in the dipole's cell, with a search for lower electronic states, in our DFT code (405 atoms): 93 s on one H100.", "a search of a defect's sites and shapes, with the learned potential PET-MAD, 2 runs (216 to 405 atoms): 152 to 211 s each on 16 vCPUs (Intel Xeon).", "PBEsol relaxation of the defect in the dipole's cell, with a search for lower electronic states, in our DFT code, 2 runs (406 atoms): 80 to 84 s each on one H100.", "PBEsol single point of the host alone in the dipole's cell, on a finer mesh, in our DFT code (405 atoms): 29 s on one H200.", "PBEsol single point of the defect in the dipole's cell, on a finer mesh, in our DFT code (406 atoms): 28 s on one H100.", "r²SCAN single point of the defect in the dipole's cell, with a search for lower electronic states, in our DFT code (406 atoms): 123 s on one H100.", "r²SCAN single point of the host alone in the dipole's cell, with a search for lower electronic states, in our DFT code (405 atoms): 117 s on one H200.", "RPBE single point of the defect in the dipole's cell, with a search for lower electronic states, in our DFT code (406 atoms): 68 s on one H100.", "RPBE single point of the host alone in the dipole's cell, with a search for lower electronic states, in our DFT code (405 atoms): 63 s on one H200.", "PBEsol relaxation of the host alone in the perfect supercell, with a search for lower electronic states, in our DFT code (216 atoms): 680 s on 16 vCPUs (AMD EPYC).", "PBEsol relaxation of the defect in the perfect supercell, with a search for lower electronic states, in our DFT code (217 atoms): 29 s on one H100.", "PBEsol single point of the host alone in the perfect supercell, on a finer mesh, in our DFT code (216 atoms): 20 s on one H200.", "PBEsol single point of the defect in the perfect supercell, on a finer mesh, in our DFT code (217 atoms): 21 s on one H100.", "r²SCAN single point of the defect in the perfect supercell, with a search for lower electronic states, in our DFT code (217 atoms): 42 s on one H100.", "r²SCAN single point of the host alone in the perfect supercell, with a search for lower electronic states, in our DFT code (216 atoms): 1,587 s on 16 vCPUs (AMD EPYC).", "RPBE single point of the defect in the perfect supercell, with a search for lower electronic states, in our DFT code (217 atoms): 25 s on one H100.", "RPBE single point of the host alone in the perfect supercell, with a search for lower electronic states, in our DFT code (216 atoms): 688 s on 16 vCPUs (AMD EPYC)."]}